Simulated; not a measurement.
{"formula": "Fr2AgAuCl6", "space_group": "I4/mmm", "property": "orbital make-up of the electronic states", "method": {"name": "r²SCAN+rVV10, with Löwdin's projections of the states", "program": "our DFT code", "known_error": "In our tests on 61 crystals, our DFT code and VASP agreed within 0.05 eV on a centre and 1 point on a share nine times in ten, but another choice of orbitals often changes a share by 10 to 60% of itself, and typically moves a centre by 0.1 eV, or by 0.3 for an early metal's d and 0.7 for a metal's p."}, "notes": ["Our DFT code projects the states on free atoms' orbitals, made orthogonal by Löwdin's method, and our own script averages over energy, so counts and shares are approximate.", "A shell's centre is the mean energy of the middle 80% of its filled states, over all its element's atoms, and its marks are the means around their 10% and 90% points. Its count includes its share of the bonds, so a formally empty shell has one too.", "Energies are from the valence-band top, and states are counted down to −12 eV, or −17 for Cl 3p. A shell may have gaps between its marks, so its centre is a mean and needn't be a level. Weight in a distant band can pull a mark far out, and the centre too.", "The shares of the highest filled and the lowest empty state are means over any states that are degenerate with them. Those within 0.3 eV can differ, since a flatter band nearby can outweigh that state.", "The rest of the states lies in shells that aren't named, such as most elements' outer s, or in no orbital, as between the atoms. Most metals' empty p shells aren't projected on, so their neighbours' counts and shares take in part of that weight.", "These states are calculated without spin–orbit coupling, which would split Au 5d.", "The remaining notes are on the crystal's structure and ground state.", "Rough estimates, from structures that learned potentials relaxed, put some other structures of this formula higher, and DFT didn't calculate them.", "Nearly all the compounds of Fr from which the hull is built are copies of like elements' compounds, so a missing competing phase is likelier than usual.", "r²SCAN+rVV10 puts Cu's and Ag's filled d levels too high, so such a compound's gap is typically 1 to 2 eV too narrow, and can close."], "values": {"filled_shells": {"Ag 4d": {"electrons_per_atom": 9.7, "centre_eV": -2.9, "lower_mark_eV": -4.4, "upper_mark_eV": -1.2}, "Au 5d": {"electrons_per_atom": 9.1, "centre_eV": -4.12, "lower_mark_eV": -6.3, "upper_mark_eV": -1.6}, "Cl 3p": {"electrons_per_atom": 5.5, "centre_eV": -2.54, "lower_mark_eV": -5.3, "upper_mark_eV": -1.3}}, "shares_within_0.3_eV_of_the_valence_band_top_percent": {"Cl 3p": 50, "Ag 4d": 31, "Au 5d": 7, "the rest": 13}, "shares_within_0.3_eV_of_the_conduction_band_bottom_percent": {"Cl 3p": 60, "Au 5d": 30, "Ag 4d": 6, "the rest": 5}, "shares_of_the_highest_filled_state_percent": {"Cl 3p": 51, "Ag 4d": 32, "Au 5d": 6, "the rest": 11}, "shares_of_the_lowest_empty_state_percent": {"Cl 3p": 60, "Au 5d": 34, "the rest": 6}}, "structure": {"cell": {"a": 7.253, "c": 11.071}, "sites": [["Fr", "4d", 0, 0.5, 0.25], ["Ag", "2a", 0, 0, 0], ["Au", "2b", 0, 0, 0.5], ["Cl", "4e", 0, 0, 0.2165], ["Cl", "8h", 0.2716, 0.2716, 0]], "relaxed_in": "r²SCAN+rVV10", "starting_structure": "a guess, made by putting other elements into another crystal's structure, with its cell estimated from like compounds, by learned potentials and a fit to DFT's volumes"}, "ground_state": {"method": "r²SCAN+rVV10", "program": "our DFT code", "energy_above_hull_meV_per_atom": 0, "magnetic_order": "none"}, "run_times": {"this_property": ["Our DFT code, r²SCAN+rVV10 single point with density of states (10 atoms, 6×6×6 k-mesh, 10×10×10 k-mesh for the density of states): 42 s on 16 vCPUs (Intel Xeon)."]}}